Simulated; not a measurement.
{"reaction": "Ti(CH3)Cl3 + SiH2 → Ti(SiH2Cl)(CH3)Cl2", "what": "Insertion in the gas: SiH2 inserts into the Ti–Cl bond.", "about": "One reaction of two uncharged molecules in the gas. The first is a precursor for atomic layer or chemical vapour deposition, a fragment of one or the product of its earlier exchanges, and the other a co-reactant, etchant, by-product or radical that it may meet. Such reactions run where doses overlap, and are only analogues of those on a surface. The reaction was listed by rule, so the same pair may react faster in another way, and its molecules may never have been made. Each is taken as a monomer, though some, such as BH3 and many of Al's, dimerise. Formulas show which atoms are joined, and no multiple bonds.", "method": {"program": "PySCF 2.15.1, in Gaussian basis sets with density fitting. Elements beyond Kr have scalar-relativistic core potentials, and lighter ones no relativity.", "search": "The learned potential OrbMol-v2 searched each molecule's shapes, conformers and spins. It sought the path from random guesses with the bonds half made, and by drawing the free molecules together, and followed each saddle down on both sides. Isomers of one complex are taken to interconvert freely.", "structures": "The lowest few forms of each molecule and the lowest path's saddles were relaxed in ωB97X-D3(BJ), in def2-TZVP with def2-SVP on C and H. So were that path's intermediates, and the reactants' complex and the deepest one where the potential binds them by over 34 kJ/mol, in one whole spin. That functional also gave the harmonic vibrations (by finite differences), the dipoles, the Mayer bond orders and the Hirshfeld charges, whose free atoms are spherical, spin-restricted Hartree–Fock ones.", "energies": "Single points on those structures in def2-TZVPD, with no counterpoise correction. ωB97M-V is the main method, and each molecule has the spin that is lowest in it. Open shells are unrestricted, and so is a singlet saddle, pair's complex or molecule with a partly filled d shell, where ωB97X-D3(BJ) finds that lower. Those states were tested for stability only in that functional, from which the others start. The d⁰ molecules of Cr, Ru and Os were tested too, unless a doubt says otherwise, but are taken as open shells only where all four functionals prefer that by 8 kJ/mol or more, since exact exchange favours it. Other singlet molecules are restricted and untested. r²SCAN has no exact exchange, and usually puts barriers too low. Spin–orbit coupling is left out, but for the levels of free O, OH and halogen atoms, which are from separate first-order PBE0 runs in our DFT code.", "CCSD(T)": "On restricted Hartree–Fock orbitals with a frozen core, in def2-TZVPP, plus MP2's change on going to def2-QZVPP. It isn't extrapolated to a complete basis. Transition metals' outer s and p shells, and the d shells of Ga to Br and In to I, are correlated in these valence bases with no counterpoise correction, which overbinds their saddles and complexes (by up to 26 kJ/mol, or 39%, in a few tests in MP2).", "thermal_terms": "Ideal gases at 1 bar, of rigid rotors with unscaled harmonic vibrations, each in one conformer. The entropy of modes under about 100 cm⁻¹ is damped by Grimme's formula. All the methods share these terms.", "rates": "Transition-state theory from the free reactants over each saddle, with Eckart's tunnelling. That is in series with their meeting, as hard spheres 5 Å across, and with the products' parting, by detailed balance with such a meeting (or for a single product, with its falling apart at kT/h). They're forward rates, in the limit of high pressure, with any complex in a steady state. An error of 10 kJ/mol changes one eightfold at 300 °C. The shared entropies' error can be tenfold too, and isn't in the spread."}, "known_errors": ["Against measurements on small molecules, ωB97M-V missed three of our five marks. Its reaction enthalpies are off by 7 kJ/mol on average (8%) in 27 cases with no transition metal, which passed, and by 20 (24%) in 14 with one, which missed. Its 16 rates of abstraction are off threefold on average, which passed. Its 12 other rates are off twentyfold, and their changes between like cases by 106%, which missed. The worst are its only two of transition metals: Ti(NMe2)4 with NH3 is ten million times too slow, for no known reason, and Fe(CO)4 with H2, which changes spin, 20,000 times too fast. Its 20 activation energies are off by 7 kJ/mol (42%), which missed. In that order CCSD(T), which lacks that Ti case, is off by 6%, 16%, elevenfold, eightfold and 21%. Four more cases have no calculated rate. Nearly all the rates are of silanes and germanes, and none is of Mo, W, Ru, Rh or Ir, nor of an exchange between centres, a silylation, an addition to an oxo or a transfer of O.", "In 47 random cases with a rate, most of them small, a separate search from other random starts gave one over ten times higher in 1 (2%), by 300,000 times, and over ten times lower in 2.", "DFT refines only the potential's lowest saddle for a stage, unless that fails. "], "molecules": {"Ti(CH3)Cl3": {"spin": "singlet", "reacting_bonds": ["Ti–Cl 2.17 Å, order 1.15"], "dipole_D": 1.74, "symmetry_number": 3}, "SiH2": {"spin": "singlet", "dipole_D": 0.27, "symmetry_number": 2}, "Ti(SiH2Cl)(CH3)Cl2": {"spin": "singlet", "reacting_bonds": ["Ti–Si 2.49 Å, order 0.92", "Si–Cl 2.07 Å, order 1.09"], "dipole_D": 3.23, "symmetry_number": 1}}, "the_parted_bond_in_the_product": "Ti–Cl 3.63 Å, order 0.06", "reaction_enthalpy_at_298_K_kJ_mol": {"ωB97M-V": -131.8, "PW6B95-D3(BJ)": -136.0, "PBE0-D3(BJ)": -145.8, "r²SCAN-D4": -137.1, "CCSD(T)": -122.1, "range": "23.7 kJ/mol, 18% of their mean size", "signs": "agree"}, "of_which_zero_point_kJ_mol": 13.2, "reaction_entropy_at_298_K_J_mol_K": -140.5, "ωB97M-V_reaction_free_energy_at_1_bar_kJ_mol": {"100 °C": -78.3, "200 °C": -62.7, "300 °C": -47.0, "400 °C": -31.2}, "paths": [{"whole_spin": "singlet", "tries": 64, "path": "The lowest found. A lower one may exist.", "stages": [{"no_barrier": "On the potential the free reactants can fall together into an intermediate with both the old and the new bonds with no barrier. ωB97X-D3(BJ) single points at 23 places on that approach, from +1 to -182 kJ/mol over those molecules in their lowest spins, show none over 4 kJ/mol, though one between two of them wouldn't show, and that functional and basis tend to bind more than ωB97M-V does."}, {"saddle_between": "an intermediate with both the old and the new bonds and the product, by descents in DFT", "imaginary_mode_cm-1": "73i", "enthalpy_over_the_free_reactants_at_298_K_kJ_mol": {"ωB97M-V": -130.6, "PW6B95-D3(BJ)": -136.9, "PBE0-D3(BJ)": -145.5, "r²SCAN-D4": -138.7, "CCSD(T)": -121.1, "range": "24.4 kJ/mol, 18% of their mean size", "signs": "agree"}, "of_which_zero_point_kJ_mol": 12.7, "entropy_at_298_K_J_mol_K": -156.5, "parting": ["Ti–Cl 3.23 Å, order 0.12"], "forming": ["Ti–Si 2.48 Å, order 0.92", "Si–Cl 2.08 Å, order 1.05"], "charge_on_the_first_reactants_atoms_e": -0.1, "structure_Å": "Ti 0.00 0.00 0.00; C -1.69 -0.07 -1.09; H -2.19 0.90 -1.25; H -2.27 -0.64 -0.32; H -1.65 -0.66 -2.01; Cl 2.85 1.35 -0.71; Cl -0.27 1.46 1.62; Cl 0.94 -1.98 -0.06; Si 1.09 1.28 -1.83; H 0.64 2.66 -2.10; H 1.38 0.59 -3.11"}], "lowest_complexes_found": [{"what": "an intermediate with both the old and the new bonds", "enthalpy_over_the_free_reactants_at_298_K_kJ_mol": {"ωB97M-V": -133.2, "PW6B95-D3(BJ)": -142.5, "PBE0-D3(BJ)": -149.0, "r²SCAN-D4": -143.4, "range": "15.8 kJ/mol, 11% of their mean size", "signs": "agree"}, "entropy_at_298_K_J_mol_K": -154.7, "parting": ["Ti–Cl 2.57 Å, order 0.42"], "forming": ["Ti–Si 2.45 Å, order 0.88", "Si–Cl 2.14 Å, order 0.88"], "charge_on_the_first_reactants_atoms_e": -0.13}]}], "rates": {"°C": [100, 200, 300, 400], "log10_rate_constant_cm3_per_molecule_and_s": {"ωB97M-V": [-9.4, -9.3, -9.3, -9.2], "PW6B95-D3(BJ)": [-9.4, -9.3, -9.3, -9.2], "PBE0-D3(BJ)": [-9.4, -9.3, -9.3, -9.2], "r²SCAN-D4": [-9.4, -9.3, -9.3, -9.2], "CCSD(T)": [-9.4, -9.3, -9.3, -9.2], "range": [0.0, 0.0, 0.0, 0.0]}, "ωB97M-V_log10_chance_per_collision": [0.0, 0.0, 0.0, 0.0], "ωB97M-V_limited_at_300_°C_by": "the reactants' meeting, so this is only a ceiling, and the need to line up can make the real rate far lower", "ωB97M-V_tunnelling_factor_at_the_highest_saddle": [1.0, 1.0, 1.0, 1.0]}, "doubts": ["A single product has to lose its energy in collisions, so at a reactor's low pressure the rate can be far lower, or the product may fall apart in another way.", "Some of these results are doubtful; see the notes after them."], "notes_on_the_results": {"doubts": ["Its highest saddle lies below the free reactants in electronic energy, where transition-state theory overstates the rate."]}, "run_times": ["search over shapes, conformers and spins, with the learned potential OrbMol-v2, 3 runs (3 to 11 atoms): 13 to 31 s each on 4 vCPUs (AMD EPYC, Intel Xeon).", "ωB97X-D3(BJ) relaxations and vibrations, and single points in four functionals, in PySCF, 2 runs (8 to 11 atoms): 237 to 672 s each on 8 vCPUs (AMD EPYC, Intel Xeon).", "ωB97X-D3(BJ) relaxations and vibrations, and single points in four functionals, in PySCF (3 atoms): 13 s on 4 vCPUs (AMD EPYC).", "search for a reaction's path, with the learned potential OrbMol-v2 (11 atoms): 252 s on 16 vCPUs (AMD EPYC).", "ωB97X-D3(BJ) single points along a path, in PySCF (11 atoms): 177 s on 8 vCPUs (AMD EPYC).", "ωB97X-D3(BJ) saddle search and vibrations, and single points in four functionals, in PySCF (11 atoms): 706 s on 8 vCPUs (AMD EPYC).", "ωB97X-D3(BJ) relaxation of a complex, its vibrations, and single points in four functionals, in PySCF (11 atoms): 686 s on 8 vCPUs (Intel Xeon).", "CCSD(T) in a triple-zeta basis, and MP2 in that and a quadruple-zeta one, in PySCF, 2 runs (11 atoms): 1,056 to 1,295 s each on 16 vCPUs (Intel Xeon).", "CCSD(T) in a triple-zeta basis, and MP2 in that and a quadruple-zeta one, in PySCF (8 atoms): 796 s on 8 vCPUs (AMD EPYC).", "CCSD(T) in a triple-zeta basis, and MP2 in that and a quadruple-zeta one, in PySCF (3 atoms): 7 s on 4 vCPUs (AMD EPYC)."]}